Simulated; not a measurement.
{"film": "amorphous Ga–Zn oxide (Ga:Zn = 1:2)", "defect": "a doubly ionised oxygen vacancy", "series": "Oxygen vacancies in whole cells of amorphous In–Ga–Zn oxides, from film to film", "method": "Plane-wave PAW DFT in our DFT code, at the one k-point (¼, ¼, ¼) and at the film's own fixed lattice. r²SCAN found the structures, with the middle of a smooth cutoff at 330 eV in the searches and then at 540 eV. HSE06, DD-PBE0 and HISS are single points at those structures, at 510 eV. DD-PBE0 has 1/ε∞ = 0.302 of exact exchange, by the film's calculated ε∞, and HISS is a double range-separated hybrid. An even number of electrons was relaxed without spin, and then tested for a lower magnetic state in r²SCAN, but not in the hybrids. \"HSE06, relaxed\" has each structure converged again in HSE06. The search alone was at the k-point (½, ½, ½). A site is named by the metals about its O in the perfect film. A vacancy's site is the O's place that is left over when all O are matched to those by the least movement. The vacancy was relaxed at every O, and again with each near O halfway into it. Further starts came from a learned potential, which relaxed nine hard shakes at every O, and annealed the 16 lowest sites for 16 ps at up to 900 K. The neutral vacancy was relaxed at every O and about the lowest ionised forms, with metals drawn together, but had no anneal of its own, which may raise the level. A neutral form counts only if it keeps its electrons, though one that gives them to the conduction band may lie lower. A minimum or a hop wasn't kept if its atoms that move over 0.5 Å (16 or more, for a neutral form) form a chain across the cell, and so join their own images. A glass can relax for good when it's disturbed. So at low or limiting minima the defect was undone and the film relaxed, and any gain of over 0.05 eV was added back there, and at each minimum that is nearer to that film than to the first. That test can miss a gain, so a low site may still owe some of its depth to one. It can also find a gain that a form hadn't taken, which puts that form too high. A vacancy's O was put back in its own place and in other holes, 24 of them for the lowest sites. Hops between those minima were then tried in rounds, the likeliest to carry the flow first, by nudged elastic bands, and each saddle was converged and relaxed down both sides. It gets the lesser of their gains, and lies no lower than either. A converged elastic band also joins its own ends, at its top, and a low one that failed to was run longer, with twice the images. A band can step over a narrow saddle or a gain, or pass through a minimum or a hop that spans the cell, and so may join its ends too low. A minimum's chain across the cell was counted from the first film. But once the search had ended, up to two refused minima of charge +2 were tested further, if they lay over 0.05 eV under the lowest and had no chain as counted from a film that had relaxed for good. Each was kept if it stayed that low after more tests for a gain, and also after allowing for its change against plain vacancies in a cell four times as large. A gain that those tests found was also added back at any kept minimum that is nearer to its film than to every earlier one. The long-range barrier is the top of the lowest way that was found from a site to its own periodic image, over the cell's lowest site, without the zero-point energy. The diffusivity D is that of one defect in equilibrium on the whole periodic network, as the mean of three axes. The search aims at the lowest way in any direction, so D is often that of one channel, which repeats from cell to cell. Rates are from harmonic transition-state theory with quantum modes and no thermal expansion, times Skodje and Truhlar's tunnelling factor for a parabolic barrier. A prefactor is one saddle's rate divided by exp(−barrier/kT), so it includes the zero-point energy, which the barrier leaves out. Every method's rate has r²SCAN's prefactor, in which any other mode within 15 cm⁻¹ of zero counts as 15. The modes are the whole cell's, at the search's settings. A site's share of the time includes its vibrations' free energy, and a rate from the lowest site counts only for that site's share. Only the sites and saddles that matter most were converged at 540 eV, and have their own hybrids and modes. The rest keep the search's energies, moved as those moved on average, though a hybrid can reorder them by a few tenths of an eV. A linear fit of ours, of the hybrids' energies to interatomic distances, then picked any further minima of charge +2 that a hybrid might put under the lowest, and up to three of those were converged too. One was passed over if it lay in another relaxed film, or if its own or a neighbour's undoing showed a gain in r²SCAN, or by that fit one of over half its depth in a hybrid. No value is the fit's. It also picked saddles to converge, where their assumed heights made a hybrid's way across seem too low or too high. A step's free energy is never taken as lower than that of either end. Where unconverged minima more than halved D in that way, the weightiest were converged too. A missed hop would make D too low, and a missed deeper site too high. A real film also has rarer and deeper sites than one cell, and other defects that trap, so fewer defects should move more slowly there. A formation energy has the Fermi level at the same method's conduction edge, with the atoms at rest, counts O from ½O₂ and H from ½H₂, and has Kumagai and Oba's correction for a charge's images, as the mean over the cell's converged structures at that charge. The level is the Fermi level at which the lowest forms that were found at the two charges tie, wherever they lie in the cell. It's counted from that edge, so one in the gap is negative. D is the vacancy's, as the net flow of O that it carries, and not a tracer's. D at the edge is for the Fermi level at the conduction edge, if the ionised vacancy freely becomes the cell's lowest neutral one, which is assumed not to move. That one's hops would raise it, and a lower neutral form would lower it. It leaves out the charge +1, and the change in vibrations between those two. In, Ga and Zn count as bonded to O within 2.65, 2.35 and 2.5 Å, and to H within 2.45, 2.2 and 2.25. A bond to O is broken or made if it passes that by 0.15 Å on both sides.", "film's_making": "The film is modelled by 7 cubic, periodic and stoichiometric cells of 156 atoms, with no surface and no hydrogen of their own. A learned potential cooled each from a melt, at 30 K/ps from 1,900 to 700 K, at no pressure. Most compositions were cooled more slowly, but those like this one then tend to crystallise. 1 more of this film's cells was dropped for beginning to crystallise. r²SCAN relaxed the cells to zero pressure, though a cube keeps a shear stress of about 1 GPa, and aged them: it put a vacancy (neutral, and +2) or a proton at each O, or a hydride beside each metal atom, relaxed, undid that and relaxed again, and kept any form that was over 0.04 eV lower with no O–O or metal–metal bond. A wider search can still find lower ones. A sputtered or ALD film isn't made so, and its structure may differ.", "known_errors": "An ionised vacancy's change fills much of so small a cell, so one cell's figures are rough. In six cells of different compositions, r²SCAN's search went on with more starts at every O, about 65% more hops and a longer anneal at 1,000 K. That found a lower way across in three, by 0.10 to 0.32 eV, and moved the barrier by 0.13 eV (root mean square; 9%) and D at 300 °C by 0.9 of a decade. In 12 cells the lowest site and the two weightiest saddles were converged again in a cell eight times as large, in r²SCAN at the lower cutoff and with no new search. The heights of 19 saddles moved by 0.27 eV (root mean square; 19% of the mean barrier), and by up to 0.8, while 5 didn't converge. None of those cells was of lowered density. A minimum that is nearer to several relaxed films than to the first takes the greatest of their gains, which may be too much. At the search's own sites every method takes r²SCAN's gain, which the lowest has in about a third of the cells. Some of a site's depth in a hybrid may be a gain of the film's that r²SCAN lacks. The remaining tests were of single hops in such films. At the full cutoff and with opposite finite differences, 12 hops' r²SCAN prefactors moved by 0.08 of a decade (root mean square; 20%), but the harmonic approximation itself wasn't tested. At the same structures, 31 r²SCAN barriers differed in VASP by 0.05 eV (root mean square; 6%). Against the RPA at the same structures, 36 barriers of defects with H were on average 12% lower in r²SCAN, and 7 to 8% in HSE06 and DD-PBE0, while HISS's scattered by 12%. For 24 of bare vacancies, the root mean square difference was 5% in HSE06 and DD-PBE0, 10% in r²SCAN and 14% in HISS.", "lab_check": "We found no measured barrier or rate that is known to be this defect's, so these values are unchecked. Models of films' anneals and transistors' drift that were built on like calculations have missed their tests against measurements.", "cell": {"name": "cell 2", "atoms": "Ga24 Zn48 O84", "side_Å": 12.45, "film's_density_g/cm³": 5.14, "defects_per_cm³": "5e+20"}, "search": "643 relaxations and 810 tried hops gave 774 minima and 433 saddles that were kept. Of those, 7 sites and 7 tops were converged at 540 eV and kept, which in r²SCAN at 300 °C have 89% of the defect's time and 97% of the resistance. The main ones are given.", "lowest_sites": [{"site": "O 96 (GaZn3)", "film's_change": {"furthest_move": "Zn by 1.76 Å", "move_over_0.5_Å": "10 Zn, 6 O and 1 Ga", "bonds_broken": "12 Zn–O", "bonds_made": "1 Ga–O and 12 Zn–O"}, "over_the_lowest_eV": {"r²SCAN": 0.0, "HSE06": 0.0, "DD-PBE0": 0.0, "HISS": 0.1, "HSE06, relaxed": 0.0}, "share_of_the_defect's_time_in_r²SCAN": {"100 °C": "52%", "400 °C": "37%"}}, {"site": "O 138 (GaZn2)", "film's_change": {"furthest_move": "Ga by 1.38 Å", "move_over_0.5_Å": "2 Ga, 3 O and 4 Zn", "bonds_broken": "2 Ga–O and 3 Zn–O", "bonds_made": "2 Ga–O and 3 Zn–O"}, "over_the_lowest_eV": {"r²SCAN": 0.01, "HSE06": 0.07, "DD-PBE0": 0.09, "HISS": 0.13, "HSE06, relaxed": 0.08}, "share_of_the_defect's_time_in_r²SCAN": {"100 °C": "1%", "400 °C": "1%"}}, {"site": "O 96 (GaZn3)", "film's_change": {"furthest_move": "Zn by 1.79 Å", "move_over_0.5_Å": "9 Zn, 6 O and 1 Ga", "bonds_broken": "11 Zn–O", "bonds_made": "1 Ga–O and 11 Zn–O"}, "over_the_lowest_eV": {"r²SCAN": 0.05, "HSE06": 0.07, "DD-PBE0": 0.08, "HISS": 0.2, "HSE06, relaxed": 0.0}, "share_of_the_defect's_time_in_r²SCAN": {"100 °C": "31%", "400 °C": "40%"}, "notes": ["Converging it again in HSE06 moved an atom by 0.7 Å, to the same structure as another site, so the two count once in relaxed HSE06."]}, {"site": "O 116 (GaZn3)", "film's_change": {"furthest_move": "O by 1.72 Å", "move_over_0.5_Å": "9 O, 4 Ga and 7 Zn", "bonds_broken": "4 Ga–O and 6 Zn–O", "bonds_made": "5 Ga–O and 5 Zn–O"}, "over_the_lowest_eV": {"r²SCAN": 0.05, "HSE06": 0.04, "DD-PBE0": 0.05, "HISS": 0.0, "HSE06, relaxed": 0.05}, "share_of_the_defect's_time_in_r²SCAN": {"100 °C": "0%", "400 °C": "0%"}, "notes": ["Here or in a minimum beside it the film itself has relaxed for good, for which 0.37 eV, from the search, was added to every method's energy."]}], "lowest_way_across_in_r²SCAN": {"steps": 23, "sites": "O 80 (GaZn3), O 102 (Zn4), O 144 (Zn4), O 87 (GaZn2), O 120 (GaZn3), O 138 (GaZn2), O 117 (Zn4), O 135 (Zn4), O 80 (GaZn3)"}, "limiting_steps": [{"step": "the film rearranges about the defect", "top": "a saddle", "sites": ["Zn4", "GaZn3"], "O_moves_Å": 0.95, "film's_change": {"furthest_move": "O by 1.07 Å", "move_over_0.5_Å": "4 O and 2 Zn", "bonds_broken": "3 Zn–O", "bonds_made": "4 Zn–O"}, "moving_O's_metals": "Zn at 1.92 Å (4 O), Zn at 1.99 Å (4 O), Zn at 2.05 Å (4 O), Zn at 2.34 Å (4 O)", "atoms_within_3.5_Å_of_the_moving_O_xyz": "O 0.00 0.00 0.00; Zn 1.32 0.56 1.28; Zn 0.23 -1.94 0.36; Zn -1.01 0.42 -1.73; Zn 1.70 -0.62 -1.48; Zn -2.44 -0.60 0.81; O 0.74 0.65 -2.50; O 1.57 -1.53 1.75; O -2.62 0.78 -0.78; O 0.76 -2.33 -1.50; O -1.63 -2.42 0.66; O -0.81 2.66 1.29; Zn 1.44 2.27 -1.59; O 0.50 0.76 3.18; Zn -2.51 2.16 0.58; O -2.50 0.87 2.22; O 3.12 1.22 0.96", "imaginary_wavenumber_cm⁻¹": 80, "over_the_lowest_site_eV": {"r²SCAN": 1.72, "HSE06": 1.8, "DD-PBE0": 1.83, "HISS": 1.99, "HSE06, relaxed": 1.8}, "prefactor_from_r²SCAN's_lowest_site_THz": {"100 °C": 0.32, "200 °C": 0.36, "300 °C": 0.38, "400 °C": 0.39}, "share_of_the_network's_resistance_in_r²SCAN": {"100 °C": "66%", "400 °C": "23%"}, "sets_the_barrier_in": ["r²SCAN", "HSE06", "DD-PBE0", "HISS", "HSE06, relaxed"]}, {"step": "O moves into the vacancy", "top": "a saddle", "sites": ["GaZn3", "Zn4"], "O_moves_Å": 1.51, "film's_change": {"furthest_move": "O by 1.51 Å", "move_over_0.5_Å": "5 O and 4 Zn", "bonds_broken": "6 Zn–O", "bonds_made": "1 Ga–O and 4 Zn–O"}, "moving_O's_metals": "Zn at 1.93 Å (4 O), Zn at 2.00 Å (4 O), Zn at 2.00 Å (4 O), Zn at 2.31 Å (4 O)", "atoms_within_3.5_Å_of_the_moving_O_xyz": "O 0.00 0.00 0.00; Zn 1.24 0.55 1.37; Zn -0.89 0.55 -1.70; Zn 0.28 -1.95 0.35; Zn 1.84 -0.55 -1.27; O 0.91 0.61 -2.47; O 1.54 -1.57 1.80; O 0.95 -2.29 -1.45; Zn -2.49 -0.81 1.33; O -1.50 -2.49 0.75; O -0.66 2.64 1.28; O -2.48 1.52 -1.25; Zn 1.69 2.26 -1.63; Zn -2.42 2.10 0.62; O 0.48 0.72 3.29; O 3.02 1.13 1.24; O -2.43 0.97 2.27", "imaginary_wavenumber_cm⁻¹": 80, "over_the_lowest_site_eV": {"r²SCAN": 1.89, "HSE06": 1.99, "DD-PBE0": 2.06, "HISS": 2.28, "HSE06, relaxed": 1.99}, "prefactor_from_r²SCAN's_lowest_site_THz": {"100 °C": 10.0, "200 °C": 9.9, "300 °C": 9.7, "400 °C": 9.5}, "share_of_the_network's_resistance_in_r²SCAN": {"100 °C": "15%", "400 °C": "42%"}}, {"step": "O moves into the vacancy", "top": "a saddle", "sites": ["Zn4", "Zn4"], "O_moves_Å": 2.15, "film's_change": {"furthest_move": "O by 2.15 Å", "move_over_0.5_Å": "8 O, 12 Zn and 3 Ga", "bonds_broken": "3 Ga–O and 13 Zn–O", "bonds_made": "3 Ga–O and 16 Zn–O"}, "moving_O's_metals": "Zn at 1.86 Å (3 O), Zn at 1.92 Å (4 O), Zn at 2.02 Å (4 O), Zn at 2.30 Å (5 O)", "atoms_within_3.5_Å_of_the_moving_O_xyz": "O 0.00 0.00 0.00; Zn -1.30 0.23 -1.31; Zn 0.83 1.09 1.35; Zn 0.49 -1.81 0.74; Zn 2.10 -0.22 -0.92; O 1.30 -2.12 -0.97; O 2.66 1.10 0.77; O 1.79 -1.29 2.17; O -0.61 2.75 1.30; O -1.24 -0.84 -2.85; Zn 0.50 -1.72 -2.68; O -2.71 1.46 -1.09; O 0.21 0.79 3.19; O 1.79 -0.23 -2.93; Zn -2.45 2.42 0.57", "imaginary_wavenumber_cm⁻¹": 71, "over_the_lowest_site_eV": {"r²SCAN": 1.89, "HSE06": 2.03, "DD-PBE0": 2.1, "HISS": 2.32, "HSE06, relaxed": 2.04}, "prefactor_from_r²SCAN's_lowest_site_THz": {"100 °C": 6.2, "200 °C": 5.5, "300 °C": 5.2, "400 °C": 5.0}, "share_of_the_network's_resistance_in_r²SCAN": {"100 °C": "9%", "400 °C": "23%"}}], "long-range_barrier_eV": {"r²SCAN": 1.72, "HSE06": 1.8, "DD-PBE0": 1.83, "HISS": 1.99, "HSE06, relaxed": 1.8}, "its_range_across_methods": {"eV": 0.27, "percent_of_their_mean": 15}, "that_barrier_plus_the_lowest_site's_formation_energy_eV": {"r²SCAN": 4.22, "HSE06": 4.5, "DD-PBE0": 5.53, "HISS": 5.46, "HSE06, relaxed": 4.53}, "plainly_relaxed_vacancies_over_the_lowest_site_in_r²SCAN_eV": {"least": 0.06, "median": 1.98}, "level_(+2/0)_between_the_lowest_forms,_from_the_conduction_edge_eV": {"r²SCAN": 0.34, "HSE06": 0.14, "DD-PBE0": -0.3, "HISS": -0.02, "HSE06, relaxed": 0.13}, "diffusivity": {"100 °C": {"log10_of_D_in_cm²/s": {"r²SCAN": -26.3, "HSE06": -27.2, "DD-PBE0": -27.6, "HISS": -28.6, "HSE06, relaxed": -27.1}, "range_in_decades": 2.4, "log10_of_D_at_the_edge": {"r²SCAN": -26.3, "HSE06": -27.2, "DD-PBE0": -35.6, "HISS": -28.8, "HSE06, relaxed": -27.1}}, "200 °C": {"log10_of_D_in_cm²/s": {"r²SCAN": -21.2, "HSE06": -22.0, "DD-PBE0": -22.4, "HISS": -23.2, "HSE06, relaxed": -21.9}, "range_in_decades": 2.0, "log10_of_D_at_the_edge": {"r²SCAN": -21.2, "HSE06": -22.0, "DD-PBE0": -28.6, "HISS": -23.3, "HSE06, relaxed": -21.9}}, "300 °C": {"log10_of_D_in_cm²/s": {"r²SCAN": -17.9, "HSE06": -18.6, "DD-PBE0": -19.0, "HSE06, relaxed": -18.4}, "range_in_decades": 1.8, "log10_of_D_at_the_edge": {"r²SCAN": -17.9, "HSE06": -18.6, "HSE06, relaxed": -18.4}}, "400 °C": {"log10_of_D_in_cm²/s": {"r²SCAN": -15.5, "HSE06": -16.2, "DD-PBE0": -16.5, "HISS": -17.2, "HSE06, relaxed": -16.0}, "range_in_decades": 1.6, "log10_of_D_at_the_edge": {"r²SCAN": -15.5, "HSE06": -16.2, "DD-PBE0": -20.7, "HISS": -17.2, "HSE06, relaxed": -16.0}}}, "Arrhenius_fit_of_D": {"activation_energy_eV": {"r²SCAN": 1.78, "HSE06": 1.83, "DD-PBE0": 1.84, "HISS": 1.9, "HSE06, relaxed": 1.85}, "log10_of_D0_in_cm²/s": {"r²SCAN": -2.2, "HSE06": -2.5, "DD-PBE0": -2.8, "HISS": -2.9, "HSE06, relaxed": -2.2}}, "notes": ["The defect was undone at 75 minima of charge +2, and gains of up to 1.18 eV were added back at 75 of all 774. Without that, r²SCAN's barrier in the search would be 2.90 eV and not 1.73.", "In the search's r²SCAN a refused minimum lay 0.25 eV (15% of the long-range barrier) under the lowest site, in a film that had relaxed for good, with the gain that was then known added back. It wasn't kept, as its own or a neighbouring minimum's test found a still lower film, though it may not have taken all that gain."], "run_times": ["rough r²SCAN relaxations of a search, in our DFT code, 275 runs (156 atoms): 44 to 1,654 s each on 4 vCPUs (AMD EPYC, Intel Xeon).", "rough r²SCAN searches for saddles, from guesses or nudged elastic bands, with their descents, in our DFT code, 756 runs (155 atoms): 72 to 4,247 s each on 4 vCPUs (AMD EPYC, Intel Xeon).", "rough r²SCAN nudged elastic bands with twice the images, and their saddles and descents, in our DFT code, 10 runs (155 atoms): 473 to 2,317 s each on 8 vCPUs (AMD EPYC, AMD EPYC 9755, Intel Xeon).", "rough r²SCAN searches for saddles, from guesses or nudged elastic bands, with their descents, in our DFT code, 24 runs (155 atoms): 176 to 1,304 s each on 8 vCPUs (AMD EPYC 9755, Intel Xeon).", "rough r²SCAN relaxations of a search, in our DFT code, 10 runs (156 atoms): 49 to 376 s each on 8 vCPUs (AMD EPYC, AMD EPYC 9755, Intel Xeon).", "rough r²SCAN relaxations of a search, in our DFT code, 26 runs (156 atoms): 10 to 57 s each on one H100.", "r²SCAN relaxation and single point, in our DFT code, 8 runs (155 atoms): 270 to 395 s each on 8 vCPUs (AMD EPYC 9755, Intel Xeon).", "single points in HSE06, DD-PBE0, HISS, with the search for lower states, in our DFT code, 14 runs (155 atoms): 34 to 59 s each on one H100.", "HSE06 relaxation and single point, in our DFT code, 8 runs (155 atoms): 19 to 24 s each on one H100.", "the whole cell's rough r²SCAN force constants, by finite differences, in our DFT code, 13 runs (155 atoms): 95 to 163 s each on one H100.", "r²SCAN saddle search and single point, in our DFT code, 6 runs (155 atoms): 163 to 481 s each on 8 vCPUs (AMD EPYC, AMD EPYC 9755, Intel Xeon).", "HSE06 saddle search and single point, in our DFT code, 6 runs (155 atoms): 22 to 32 s each on one H100.", "the molecule O₂ in each method, in our DFT code (2 atoms): 43 s on one H200."]}